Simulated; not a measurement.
{"subject": "Segregation of Zr to the (20-21)[1-210] symmetric tilt boundary of Ru (hcp)", "series": ["Guests at the (20-21)[1-210] symmetric tilt boundary of Ru (hcp), in which the guest changes", "Zr at the grain boundaries of Ru (hcp), in which the boundary changes", "Zr at the (20-21)[1-210] symmetric tilt boundary of hcp metals, in which the host changes"], "method": "Plane-wave PAW r²SCAN, at a cutoff of 450 eV, with no spin–orbit coupling, zero-point energy or entropy. The periodic cell has 132 sites and one guest for every 0.72 nm² of the boundary, 8.1 Å from its images. Its size is fixed, and its second boundary, whose atoms are held, is 12.5 Å away. The learned potential PET-MAD proposed forms at the boundary from 23 starts. r²SCAN relaxed 7 of those forms, mostly the likeliest to be lowest. The perfect crystal, in a cell of 96 sites, was searched likewise. The starts had the guest both on sites and in holes, and an atom that it replaces goes to the perfect crystal. A guest beside a vacancy wasn't tried, and a large one may lie lower there. Relaxations ran to 0.015 eV/Å, looser than the program's default, on 5 k-points with a Gaussian smearing of 0.25 eV. Each energy is a single point on 33 k-points, at a smearing of 0.15 eV, with a search for lower electronic states, extrapolated to no smearing. In those the program solves a few k-points and interpolates to the rest, which isn't its default, and the search's trials take a coarser mesh. The other cells' meshes are about as dense. The other methods are such single points on r²SCAN's lowest structures, scaled to their own volume of Ru: PBEsol (360 eV, lengths × 0.9954) and RPBE (360 eV, lengths × 1.0116). Neighbours are an element's atoms up to 1.25 times as far as its nearest. A segregation energy is a form's energy less that of the guest's lowest form in the perfect crystal, so a negative one means that the boundary binds it. Whether the guest would dissolve or precipitate isn't tested.", "known_errors": "In our tests on 14 cases in metals, twice the area moved the lowest segregation energy by 0.04 eV on average (6% of the mean size, and at most 0.20 eV), and the change in the work of separation by 0.05 eV on average (5% of the mean size, and at most 0.39 eV). Harder searches on other potentials found a form over 0.05 eV lower, in the bulk or at the boundary, in none of 40 random cases, and on the faces in 1 of 40.", "lab_check": "This sort missed its lab check, of segregation energies in metals. Differences between guests' enthalpies in one metal were off by 0.43 eV, or 139% of their measured size. The median of three of our higher-energy boundaries stood for a polycrystal. Ours is the lowest site's energy at 0 K, while a measurement is made hot, and averages over many sites.", "clean_boundary": {"method": "r²SCAN", "crystal": "hcp", "disorientation_deg": 30.73, "energy_J_m2": 1.03, "excess_volume_A": 0.12, "work_of_separation_J_m2": 5.5, "roomiest_hole_radius_A": 2.03, "roomiest_hole_radius_in_the_bulk_A": 1.89, "repeat_in_coincidence_cells": 1, "found_by": "A search of 1,447 trials on interatomic potentials, ranked by the learned PET-MAD, varied the grains' slide, the boundary's number of atoms and its repeat, at the crystal's composition. r²SCAN relaxed the lowest candidates, and this is the lowest of those that ended soundly, or the simplest that ties with it."}, "in_the_perfect_crystal": [{"form": "in place of Ru", "r²SCAN": {"site_without_the_guest": {"neighbours": "12 Ru at a mean 2.67 Å", "Voronoi_volume_A3": 13.5}, "guest_to_neighbours_A": {"Ru": [2.71, 2.71, 2.71, 2.71, 2.71, 2.71, 2.76, 2.76, 2.76, 2.76, 2.76, 2.77]}, "guest_Voronoi_volume_A3": 14.5, "largest_move_of_the_host_A": 0.07, "guest_Bader_charge_e": 1.58}}], "at_the_boundary": [{"form": "in place of Ru, on the plane (the roomiest site)", "such_places_per_nm2": 4.18, "r²SCAN": {"site_without_the_guest": {"neighbours": "12 Ru at a mean 2.73 Å", "Voronoi_volume_A3": 14.7}, "guest_to_neighbours_A": {"Ru": [2.73, 2.73, 2.74, 2.74, 2.77, 2.77, 2.83, 2.83, 2.85, 2.85, 2.85, 2.85]}, "guest_Voronoi_volume_A3": 15.6, "largest_move_of_the_host_A": 0.08, "guest_Bader_charge_e": 1.62, "segregation_energy_eV": -0.99}}, {"form": "in place of Ru, 1.3 Å from the plane", "such_places_per_nm2": 8.37, "r²SCAN": {"site_without_the_guest": {"neighbours": "11 Ru at a mean 2.65 Å", "Voronoi_volume_A3": 13.9}, "guest_to_neighbours_A": {"Ru": [2.62, 2.67, 2.67, 2.74, 2.74, 2.75, 2.75, 2.75, 2.8, 2.88, 2.88]}, "guest_Voronoi_volume_A3": 15.2, "largest_move_of_the_host_A": 0.17, "guest_Bader_charge_e": 1.59, "segregation_energy_eV": -0.47}}, {"form": "in place of Ru, 2.4 Å from the plane", "such_places_per_nm2": 8.37, "r²SCAN": {"site_without_the_guest": {"neighbours": "12 Ru at a mean 2.69 Å", "Voronoi_volume_A3": 13.7}, "guest_to_neighbours_A": {"Ru": [2.67, 2.67, 2.68, 2.68, 2.75, 2.75, 2.76, 2.77, 2.83, 2.83, 2.84, 2.85]}, "guest_Voronoi_volume_A3": 14.8, "largest_move_of_the_host_A": 0.12, "guest_Bader_charge_e": 1.58, "segregation_energy_eV": -0.13}}, {"form": "in place of Ru, 2.2 Å from the plane", "such_places_per_nm2": 8.37, "r²SCAN": {"site_without_the_guest": {"neighbours": "12 Ru at a mean 2.67 Å", "Voronoi_volume_A3": 13.5}, "guest_to_neighbours_A": {"Ru": [2.68, 2.68, 2.69, 2.71, 2.71, 2.73, 2.74, 2.76, 2.76, 2.78, 2.78, 2.8]}, "guest_Voronoi_volume_A3": 14.4, "largest_move_of_the_host_A": 0.09, "guest_Bader_charge_e": 1.56, "segregation_energy_eV": -0.09}}, {"form": "in place of Ru, 1.2 Å from the plane", "such_places_per_nm2": 8.37, "r²SCAN": {"site_without_the_guest": {"neighbours": "10 Ru at a mean 2.62 Å", "Voronoi_volume_A3": 13.9}, "guest_to_neighbours_A": {"Ru": [2.42, 2.65, 2.66, 2.76, 2.76, 2.78, 2.78, 2.82, 2.82, 2.82]}, "guest_Voronoi_volume_A3": 15.5, "largest_move_of_the_host_A": 0.24, "guest_Bader_charge_e": 1.54, "segregation_energy_eV": -0.06}}, {"form": "in place of Ru, 3.5 Å from the plane", "such_places_per_nm2": 8.37, "r²SCAN": {"site_without_the_guest": {"neighbours": "12 Ru at a mean 2.67 Å", "Voronoi_volume_A3": 13.5}, "guest_to_neighbours_A": {"Ru": [2.7, 2.71, 2.71, 2.71, 2.72, 2.72, 2.72, 2.74, 2.75, 2.75, 2.78, 2.78]}, "guest_Voronoi_volume_A3": 14.5, "largest_move_of_the_host_A": 0.08, "guest_Bader_charge_e": 1.57, "segregation_energy_eV": 0.04}}, {"form": "in place of Ru, 3.4 Å from the plane (the tightest site)", "such_places_per_nm2": 8.37, "r²SCAN": {"site_without_the_guest": {"neighbours": "12 Ru at a mean 2.66 Å", "Voronoi_volume_A3": 13.3}, "guest_to_neighbours_A": {"Ru": [2.66, 2.69, 2.69, 2.71, 2.71, 2.73, 2.73, 2.74, 2.74, 2.75, 2.75, 2.75]}, "guest_Voronoi_volume_A3": 14.2, "largest_move_of_the_host_A": 0.08, "guest_Bader_charge_e": 1.55, "segregation_energy_eV": 0.16}}], "lowest_form": {"segregation_energy_eV": {"r²SCAN": -0.99, "PBEsol": -1.01, "RPBE": -0.93}, "agreement": "The methods agree on the sign. In r²SCAN, PBEsol and RPBE the boundary binds the guest. They span 0.08 eV, or 8% of the largest."}, "cohesion": {"method": "The cell is parted at the weakest cut that was found for the clean boundary (others may be as weak) by 13 Å of vacuum, with a dipole correction, and relaxed. The change in the work of separation is the guest's energy on the faces less that in its lowest form at the boundary (Rice and Wang's measure), so a positive one strengthens it and a negative one embrittles it. This is ideal brittle parting, with no plasticity, and it matters only as far as the guest gathers there. r²SCAN relaxed 3 of the potential's forms on the faces.", "lab_check": "This sort passed its lab check, of the sign of a guest's effect on cohesion in metals. Most of those measurements are loose, and the size of the change is unchecked.", "doubts": ["Some of these results are doubtful; see the notes after them."], "with_the_guest_in_its_lowest_form_on_or_just_under_either_face": {"form": "in place of Ru, 0.2 Å beyond the outermost plane of a face", "r²SCAN": {"site_without_the_guest": {"neighbours": "8 Ru at a mean 2.63 Å"}, "guest_off_that_site_A": 0.42, "guest_to_neighbours_A": {"Ru": [2.66, 2.76, 2.77, 2.84, 2.85, 2.89, 2.9, 2.91]}, "largest_move_of_the_host_A": 0.07, "guest_Bader_charge_e": 1.47, "change_in_work_function_eV": -0.38, "segregation_energy_eV": -1.69}, "change_in_work_of_separation_eV_per_guest": {"r²SCAN": -0.7, "PBEsol": -0.77, "RPBE": -0.53}, "at_this_coverage": {"r²SCAN": {"J_m2": -0.16, "percent_of_the_clean_work": -2.8}}, "agreement": "The methods agree on the sign. In r²SCAN, PBEsol and RPBE it lowers the work of separation of the boundary. They span 0.24 eV, or 31% of the largest."}, "with_the_guest_left_where_that_cut_finds_it": "the same form", "notes_on_the_results": {"doubts": ["In r²SCAN, on the faces, the cell without the guest is magnetic, which may be an artefact."]}}, "structure": {"about": "The lowest form at the boundary, relaxed in r²SCAN, in Å, from the guest outwards. The boundary is normal to z.", "cell": [[8.112, 0.0, 0.0], [-4.056, 8.84, 0.0], [0.0, 0.0, 25.071]], "atoms": "Zr 0.00 0.00 0.00; Ru -2.73 0.07 0.00; Ru 2.73 0.07 0.00; Ru 0.01 -2.47 -1.19; Ru 0.01 -2.47 1.19; Ru -1.39 2.40 0.00; Ru 1.39 2.40 0.00; Ru 0.01 1.72 2.25; Ru 0.01 1.72 -2.25; Ru -1.37 -0.57 2.44; Ru -1.37 -0.56 -2.44; Ru 1.38 -0.56 -2.43; Ru 1.38 -0.57 2.43; Ru -2.69 -2.41 1.18; Ru -2.69 -2.41 -1.18; Ru 2.70 -2.40 1.18; Ru 2.70 -2.41 -1.18; Ru -2.69 1.69 2.21; Ru -2.69 1.69 -2.21; Ru 2.70 1.69 2.20; Ru 2.70 1.69 -2.21; Ru 0.00 4.19 1.34; Ru 0.00 4.19 -1.34; Ru -4.05 2.35 0.00; Ru 4.06 -0.55 -2.38; Ru 4.06 -0.55 2.38; Ru -1.35 -3.03 -3.41; Ru -1.35 -3.03 3.41; Ru 1.36 -3.03 -3.41; Ru 1.36 -3.03 3.41; Ru 0.00 -1.16 4.67; Ru 0.00 -1.16 -4.67; Ru -1.35 1.10 -4.50; Ru -1.35 1.10 4.50; Ru 1.36 1.10 -4.50; Ru 1.36 1.09 4.50; Ru -2.70 4.19 1.35; Ru -2.70 4.19 -1.35; Ru -1.35 3.56 3.54; Ru -1.35 3.56 -3.54; Ru 1.36 3.56 3.54; Ru 1.36 3.56 -3.54; Ru -2.70 -1.16 4.68; Ru -2.70 -1.16 -4.68; Ru 2.71 -1.16 4.68; Ru 2.71 -1.16 -4.68; Ru 4.06 -3.01 -3.40; Ru 4.06 -3.01 3.40; Ru -4.05 1.09 -4.49; Ru -4.05 1.09 4.50; Ru -4.05 3.53 3.53; Ru -4.05 3.53 -3.53; Ru 0.00 2.93 5.82; Ru 0.00 2.93 -5.82; Ru 0.01 -3.65 -5.63; Ru 0.01 -3.65 5.63; Ru 0.01 0.47 -6.74; Ru 0.01 0.47 6.74; Ru -5.41 4.19 1.35; Ru -5.41 4.19 -1.35; Ru -2.70 2.93 5.82; Ru -2.70 2.93 -5.82; Ru 2.71 2.93 5.82; Ru 2.71 2.93 -5.82; Ru 2.71 -3.65 -5.64; Ru 2.71 -3.65 5.64; Ru -2.70 0.47 -6.74; Ru -2.70 0.47 6.74; Ru 2.71 0.47 -6.75; Ru 2.71 0.47 6.75; Ru -1.35 -1.79 6.93; Ru -1.35 -1.79 -6.93; Ru 1.36 -1.79 6.93; Ru 1.36 -1.79 -6.93; Ru 4.06 -1.78 6.93; Ru 4.06 -1.78 -6.93; Ru -1.35 2.31 8.06; Ru -1.35 2.31 -8.06; Ru 1.36 2.32 8.06; Ru 1.36 2.32 -8.06; Ru 5.41 -3.65 -5.64; Ru 5.41 -3.65 5.64; Ru -1.34 -4.28 7.89; Ru -1.34 -4.28 -7.89; Ru 1.36 -4.28 -7.89; Ru 1.36 -4.28 7.89; Ru -1.35 -0.14 -9.02; Ru -1.35 -0.14 9.02; Ru 1.36 -0.14 -9.02; Ru 1.36 -0.14 9.02; Ru -4.05 2.32 8.06; Ru -4.05 2.32 -8.06; Ru 0.01 -2.42 9.15; Ru 0.01 -2.42 -9.15; Ru 4.06 -4.27 -7.88; Ru 4.06 -4.27 7.88; Ru -2.70 -2.42 9.15; Ru -2.70 -2.42 -9.15; Ru 2.71 -2.42 9.15; Ru 2.71 -2.42 -9.15; Ru 4.06 -0.14 9.02; Ru 4.06 -0.14 -9.02; Ru 0.00 1.71 10.34; Ru 0.00 1.71 -10.34; Ru -2.70 1.71 10.34; Ru -2.70 1.71 -10.34; Ru 2.71 1.71 -10.34; Ru 2.71 1.71 10.34; Ru -1.35 3.95 10.17; Ru -1.35 3.95 -10.17; Ru 1.36 3.95 10.17; Ru 1.36 3.95 -10.18; Ru 0.01 -0.79 -11.20; Ru 0.01 -0.79 11.20; Ru -2.70 -0.79 -11.20; Ru -2.70 -0.79 11.20; Ru 2.71 -0.79 -11.20; Ru 2.71 -0.79 11.20; Ru -4.05 3.95 10.17; Ru -4.05 3.95 -10.17; Ru -1.35 -3.02 11.36; Ru -1.35 -3.02 -11.36; Ru 1.36 -3.02 11.36; Ru 1.36 -3.02 -11.36; Ru 4.06 -3.02 11.36; Ru 4.06 -3.02 -11.36; Ru -1.35 1.08 12.54; Ru 1.36 1.08 12.54; Ru 0.01 3.35 12.54; Ru -4.05 1.08 12.54; Ru -2.70 3.35 12.54; Ru -5.40 3.35 12.54"}, "run_times": ["relaxations with the learned potential PET-MAD, which propose the guest's sites, 3 runs (96 to 132 atoms): 86 to 152 s each on 16 vCPUs (Intel Xeon).", "r²SCAN relaxation, 13 runs (96 to 132 atoms): 79 to 1,987 s each on 8 vCPUs (AMD EPYC, AMD EPYC 9755, Intel Xeon).", "r²SCAN single point, with a search for lower electronic states, in the DFT code, 2 runs (96 atoms): 659 to 694 s each on 8 vCPUs (AMD EPYC).", "PBEsol stresses of the perfect crystal, for its lattice, in the DFT code (2 atoms): 13 s on 16 vCPUs (AMD EPYC).", "PBEsol single point, with a search for lower electronic states, in the DFT code, 2 runs (96 atoms): 295 to 982 s each on 8 vCPUs (AMD EPYC, Intel Xeon).", "RPBE stresses of the perfect crystal, for its lattice, in the DFT code (2 atoms): 13 s on 16 vCPUs (AMD EPYC).", "RPBE single point, with a search for lower electronic states, in the DFT code, 2 runs (96 atoms): 255 to 483 s each on 8 vCPUs (AMD EPYC).", "r²SCAN single point, with a search for lower electronic states, in the DFT code, 4 runs (132 atoms): 752 to 2,434 s each on 16 vCPUs (AMD EPYC, Intel Xeon, Intel Xeon Platinum 8375C).", "r²SCAN single point, with a search for lower electronic states, in the DFT code, 5 runs (132 atoms): 46 to 161 s each on one H100.", "PBEsol single point, with a search for lower electronic states, in the DFT code, 2 runs (132 atoms): 22 to 42 s each on one H100.", "PBEsol single point, with a search for lower electronic states, in the DFT code, 2 runs (132 atoms): 21 to 32 s each on one H200.", "RPBE single point, with a search for lower electronic states, in the DFT code, 2 runs (132 atoms): 30 to 35 s each on one H100.", "RPBE single point, with a search for lower electronic states, in the DFT code, 2 runs (132 atoms): 25 to 38 s each on one H200.", "r²SCAN relaxation, 5 runs (132 atoms): 404 to 727 s each on 16 vCPUs (AMD EPYC, Intel Xeon, Intel Xeon 6975P-C).", "r²SCAN single point, with a search for lower electronic states, in the DFT code, in which at least one calculation stopped for want of memory (132 atoms): 4,248 s on 16 vCPUs (AMD EPYC).", "r²SCAN single point, with a search for lower electronic states, in the DFT code (132 atoms): 178 s on one H200."]}